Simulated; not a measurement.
{"material": "I-42d CdSiAs₂(110) on P-3m1 BaMg₂P₂(10-11)", "family": "junctions of semiconductors and insulators", "design": {"substrate": "BaMg2P2", "film": "CdSiAs2", "fit": 1}, "method": "One abrupt interface between two stoichiometric slabs in vacuum, at 0 K, with the film strained to the substrate. Indices are on the axes of each space group's standard setting. Each crystal was relaxed beforehand in r²SCAN+rVV10 in VASP. The learned potential PET-MAD ranked its faces and endings, and with D3 chose the arrangement, and but for magnetic metals and some other magnets set the film's thinning and inner displacements and each slab's far face, which DFT holds as they are. r²SCAN+rVV10 in our DFT code (PAW, 480 eV, dipole correction) relaxed up to 6 Å on each side of the interface, and the same atoms of each slab alone, for up to three pairs of endings. The values are those of the pair with the highest work of separation less the cost of its two cuts, which is the potential's less what the bare slabs gain in DFT. Band edges are those of the unstrained bulk crystals in HSE06, plus any spin–orbit shift from r²SCAN in VASP, lined up by the atoms' potentials in each slab's middle, and followed to the interface along any field there.", "check_against_measurements": {"summary": "The valence offsets were compared with published measurements on 103 pairs, whatever face was measured, and the conduction offsets on 40, many of them derived from measured gaps. They were 0.91 and 0.93 eV off (root mean square). Half of the valence offsets were within 0.38 eV, but 19 missed by over 1 eV, and the worst by 3.9 eV. Sorted afterwards, those with a face that is said to be made neutral by a partly filled plane, or with a warning of a field, did no better than predicting no change, and those with a gap of over 6 eV were about 1.2 eV off. The work and the dipole are unchecked. About a fifth of the library was added after this comparison: most of its magnets, ordered alloys and semimetals, every crystal of over 24 atoms, and those with Pr, Nd or a noble gas.", "properties": {"valence offset": {"bar": "missed, with a mean error in a change of 0.92 eV, against a bar of 0.35 and 1.76 for predicting no change", "least_change_taken_as_resolved": "0.95 eV"}, "conduction offset": {"bar": "missed, with a mean error in a change of 0.70 eV, against a bar of 0.35 and 1.42 for predicting no change", "least_change_taken_as_resolved": "0.95 eV"}}}, "known_limit": "Our DFT code often warns that a k-mesh, which is shifted off Γ, lacks the crystal's symmetry. For 107 bulk crystals with that warning, the HSE06 gaps were within 0.1 eV of VASP's. Its effect on the slabs is untested.", "warnings": ["Nothing tests how far the two crystals would react in time, or whether this interface could be grown. Other faces, endings or oxygen contents can give very different values."], "caution": "Some of these results are doubtful; see the notes after them.", "substrate": {"formula": "BaMg2P2", "space_group": "P-3m1", "lattice_lengths_A": [4.35, 4.35, 7.578], "face": "(10-11)", "cells_in_the_ending": 1, "outer_planes_before_relaxing": "Mg, BaP at 0.9 Å, P at 1.2 Å, Mg at 2.0 Å", "on_the_relaxed_bare_face": "each element's outermost atom lies at a depth of 0.0 Å for Mg, 0.4 Å for P and 0.5 Å for Ba", "hse06_gap_eV": 1.76, "r2scan_rvv10_gap_without_spin_orbit_coupling_eV": 1.44, "spin_orbit_coupling_included": true, "bare_ionisation_energy_eV": 4.0, "bare_electron_affinity_eV": 2.24}, "film": {"formula": "CdSiAs2", "space_group": "I-42d", "lattice_lengths_A": [5.9, 5.9, 10.918], "face": "(110)", "cells_in_the_ending": 1, "outer_planes_before_relaxing": "CdSiAs, As at 0.3 Å, CdSiAs at 2.2 Å, As at 2.4 Å", "on_the_relaxed_bare_face": "each element's outermost atom lies at a depth of 0.0 Å for As, 0.8 Å for Cd and 1.0 Å for Si", "note": "The lattice lengths are the unstrained crystal's, and the bare levels the strained film's.", "hse06_gap_eV": 1.45, "r2scan_rvv10_gap_without_spin_orbit_coupling_eV": 1.13, "spin_orbit_coupling_included": true, "bare_ionisation_energy_eV": 5.41, "bare_electron_affinity_eV": 3.96}, "fit": "3 cells of CdSiAs₂(110) on 4 of BaMg₂P₂(10-11), with [1-10] along [1-210], in 147.3 Å² and 272 atoms; the film is strained by +4.3% and +3.4% in the plane and −2.1% along its normal", "values": {"valence_offset_eV": 0.34, "conduction_offset_eV": 0.03, "work_of_separation_J_per_m2": 0.59, "shortest_distance_across_A": 2.32, "interface_dipole_eV": 1.75, "alignment": "between types I and II, as the two conduction edges are nearly level"}, "standard_errors": {}, "definitions": {"valence_offset_eV": "The film's valence edge less the substrate's.", "conduction_offset_eV": "The film's conduction edge less the substrate's.", "work_of_separation_J_per_m2": "The energy to part the interface into two relaxed slabs, with the film still strained.", "shortest_distance_across_A": "The shortest distance between an atom of the substrate and one of the film.", "interface_dipole_eV": "How far joining raises the film's levels against the substrate's, from where a common vacuum level puts them."}, "search": ["the learned potential PET-MAD, with D3's dispersion, relaxed 32 placings, and has a work of separation of 0.61 J/m² for this one", "BaMg₂P₂ ends, before relaxing and in one cell of its face, in Mg, BaP at 0.9 Å, P at 1.2 Å, Mg at 2.0 Å", "CdSiAs₂ ends, before relaxing and in one cell of its face, in CdSiAs, As at 0.3 Å, CdSiAs at 2.2 Å, As at 2.4 Å"], "other_endings": [], "bonding": "shortest distance across 2.32 Å (Si–P, the film's atom first); contacts within 1.17 times their covalent radii and 0.7 Å of both atoms' shortest: Si–P 0.7 per nm² at 2.32 Å, As–P 0.7 per nm² at 2.42 Å, As–Mg 2.7 per nm² at 2.67–2.82 Å, Cd–P 1.4 per nm² at 2.70–2.76 Å, Cd–Mg 0.7 per nm² at 3.04 Å, As–Ba 1.4 per nm² at 3.07–3.18 Å, Si–Ba 0.7 per nm² at 3.69 Å, Cd–Ba 0.7 per nm² at 3.75 Å", "structure": {"cell_A": [[8.7, 0.0, 0.0], [-4.35, 16.926, 0.0], [0.0, 0.0, 57.6]], "symbols": "Mg P Ba P Mg Mg P Ba P Mg Mg P Ba P Mg Mg P Ba P Mg Mg P Ba P Mg Mg P Ba P Mg Mg P Ba P Mg Mg P Ba P Mg Mg P Ba P Mg Mg P Ba P Mg Mg P Ba P Mg Mg P Ba P Mg Mg P Ba P Mg Mg P Ba P Mg Mg P Ba P Mg Mg P Ba P Mg Mg P Ba P Mg Mg P Ba P Mg Mg P Ba P Mg Mg P Ba P Mg Mg P Ba P Mg Mg P Ba P Mg Mg P Ba P Mg Mg P Ba P Mg Mg P Ba P Mg Mg P Ba P Mg Mg P Ba P Mg Mg P Ba P Mg As Cd Si As As Cd Si As As Cd Si As As Cd Si As As Cd Si As As Cd Si As As Cd Si As As Cd Si As As Cd Si As As Cd Si As As Cd Si As As Cd Si As As Cd Si As As Cd Si As As Cd Si As As Cd Si As As Cd Si As As Cd Si As As Cd Si As As Cd Si As As Cd Si As As Cd Si As As Cd Si As As Cd Si As As Cd Si As As Cd Si As As Cd Si As As Cd Si As As Cd Si As As Cd Si As As Cd Si As As Cd Si As As Cd Si As", "substrate_atoms": 140, "positions_from_the_learned_potential_A": [[0.0, 3.19, 6.51], [2.18, 4.41, 6.91], [0.0, 6.9, 7.02], [0.0, 0.82, 7.36], [2.18, 1.99, 8.18], [2.17, 4.85, 9.49], [-0.0, 6.1, 10.25], [-0.0, 0.07, 10.5], [2.17, 2.53, 10.71], [0.0, 3.76, 11.46], [-0.0, 6.54, 12.88], [2.17, 7.78, 13.67], [2.17, 1.76, 13.86], [-0.0, 4.2, 14.05], [2.17, 5.43, 14.83], [2.17, 8.22, 16.25], [2.17, 0.99, 17.04], [-0.0, 3.43, 17.23], [2.17, 5.87, 17.42], [0.0, 7.11, 18.21], [2.17, 1.43, 19.63], [0.0, 2.67, 20.41], [2.17, 5.11, 20.6], [-0.0, 7.55, 20.79], [0.0, 0.33, 21.58], [-0.0, 3.11, 23.0], [2.18, 4.36, 23.75], [-0.0, 6.75, 23.99], [-0.01, 0.75, 24.14], [2.19, 1.94, 24.86], [2.07, 4.73, 26.33], [-0.0, 5.98, 27.15], [0.01, 0.08, 27.4], [2.14, 2.34, 27.34], [0.02, 3.64, 28.38], [-2.17, 11.65, 6.51], [0.0, 12.87, 6.91], [-2.17, 15.36, 7.02], [-2.17, 9.28, 7.36], [0.0, 10.45, 8.18], [0.0, 13.31, 9.49], [-2.18, 14.56, 10.25], [-2.18, 8.53, 10.5], [-0.0, 10.99, 10.71], [-2.17, 12.22, 11.46], [-2.17, 15.0, 12.88], [0.0, 16.24, 13.67], [-0.0, 10.22, 13.86], [-2.17, 12.66, 14.05], [0.0, 13.9, 14.83], [-0.0, 16.68, 16.25], [0.0, 9.45, 17.04], [-2.17, 11.9, 17.23], [-0.0, 14.34, 17.42], [-2.17, 15.58, 18.21], [-0.0, 9.89, 19.63], [-2.17, 11.13, 20.41], [-0.0, 13.57, 20.6], [-2.17, 16.01, 20.79], [-2.17, 8.79, 21.58], [-2.17, 11.57, 23.0], [0.02, 12.79, 23.75], [-2.17, 15.3, 23.89], [-2.17, 9.25, 24.23], [0.01, 10.49, 24.98], [-0.06, 13.34, 26.24], [-2.16, 14.62, 26.92], [-2.13, 8.37, 27.42], [0.02, 11.1, 27.59], [-2.0, 12.57, 28.42], [4.35, 3.19, 6.51], [6.53, 4.41, 6.91], [4.35, 6.9, 7.02], [4.35, 0.82, 7.36], [6.53, 1.99, 8.18], [6.52, 4.85, 9.49], [4.35, 6.1, 10.25], [4.35, 0.07, 10.5], [6.52, 2.53, 10.71], [4.35, 3.76, 11.46], [4.35, 6.54, 12.88], [6.52, 7.78, 13.67], [6.52, 1.76, 13.86], [4.35, 4.2, 14.05], [6.52, 5.43, 14.83], [6.52, 8.22, 16.25], [6.52, 0.99, 17.04], [4.35, 3.43, 17.23], [6.52, 5.87, 17.42], [4.35, 7.11, 18.21], [6.52, 1.43, 19.63], [4.35, 2.67, 20.41], [6.52, 5.11, 20.6], [4.35, 7.55, 20.79], [4.35, 0.33, 21.58], [4.35, 3.11, 23.0], [6.51, 4.36, 23.77], [4.35, 6.74, 24.02], [4.35, 0.74, 24.14], [6.5, 1.96, 24.92], [6.62, 4.72, 26.37], [4.36, 5.94, 27.32], [-0.04, 16.89, 27.69], [6.53, 2.36, 27.43], [4.32, 3.44, 27.9], [2.18, 11.65, 6.51], [4.35, 12.87, 6.91], [2.18, 15.36, 7.02], [2.18, 9.28, 7.36], [4.35, 10.45, 8.18], [4.35, 13.31, 9.49], [2.17, 14.56, 10.25], [2.17, 8.53, 10.5], [4.35, 10.99, 10.71], [2.17, 12.22, 11.46], [2.17, 15.0, 12.88], [4.35, 16.24, 13.67], [4.35, 10.22, 13.86], [2.17, 12.66, 14.05], [4.35, 13.9, 14.83], [4.35, 16.68, 16.25], [4.35, 9.45, 17.04], [2.17, 11.9, 17.23], [4.35, 14.34, 17.42], [2.17, 15.58, 18.21], [4.35, 9.89, 19.63], [2.17, 11.13, 20.41], [4.35, 13.57, 20.6], [2.17, 16.01, 20.79], [2.17, 8.79, 21.58], [2.17, 11.57, 23.0], [4.33, 12.76, 23.84], [2.17, 15.32, 23.89], [2.18, 9.23, 24.26], [4.36, 10.44, 24.91], [4.45, 13.36, 26.35], [2.18, 14.6, 26.94], [2.1, 8.34, 27.47], [4.43, 11.17, 27.95], [2.15, 12.27, 28.24], [2.6, 14.83, 51.09], [0.28, 15.9, 50.28], [4.37, 15.91, 50.18], [-2.26, 14.78, 50.65], [0.07, 12.2, 48.86], [2.45, 13.59, 48.7], [6.73, 2.22, 48.67], [4.72, 0.87, 48.46], [-1.79, 14.97, 46.76], [-4.1, 16.37, 46.61], [0.2, 16.34, 46.58], [2.22, 15.0, 46.45], [4.38, 0.88, 44.72], [-1.97, 13.53, 44.57], [2.39, 2.26, 44.56], [0.39, 12.18, 44.4], [2.56, 15.0, 42.68], [0.21, 16.36, 42.52], [-4.14, 16.36, 42.52], [-2.14, 14.99, 42.36], [0.03, 12.17, 40.64], [2.38, 2.25, 40.48], [-1.96, 13.54, 40.47], [4.74, 0.89, 40.31], [-1.79, 15.0, 38.59], [-4.14, 16.36, 38.43], [0.21, 16.36, 38.43], [2.21, 14.99, 38.28], [4.38, 0.88, 36.55], [-1.97, 13.53, 36.4], [2.39, 2.26, 36.39], [0.39, 12.18, 36.23], [2.57, 15.1, 34.61], [0.19, 16.52, 34.23], [-4.08, 16.34, 34.35], [-2.09, 14.99, 34.19], [0.0, 12.03, 32.46], [2.11, 13.68, 32.47], [-1.96, 13.43, 32.38], [4.81, 0.79, 31.8], [-1.51, 14.52, 30.35], [4.6, 15.37, 30.79], [0.73, 15.41, 30.97], [2.36, 14.7, 29.34], [-1.75, 9.19, 51.09], [4.63, 10.25, 50.28], [0.02, 10.27, 50.18], [2.09, 9.14, 50.65], [4.42, 6.56, 48.86], [-1.9, 7.95, 48.7], [-1.97, 13.51, 48.67], [4.72, 12.15, 48.46], [2.56, 9.32, 46.76], [0.25, 10.73, 46.61], [4.55, 10.7, 46.58], [-2.13, 9.36, 46.45], [4.38, 12.17, 44.72], [2.38, 7.89, 44.57], [2.39, 13.54, 44.56], [4.74, 6.54, 44.4], [-1.79, 9.36, 42.68], [4.56, 10.72, 42.52], [0.21, 10.71, 42.52], [2.21, 9.35, 42.36], [4.38, 6.53, 40.64], [2.38, 13.53, 40.48], [2.39, 7.9, 40.47], [4.74, 12.18, 40.31], [2.56, 9.36, 38.59], [0.21, 10.72, 38.43], [4.56, 10.71, 38.43], [-2.14, 9.35, 38.28], [4.38, 12.17, 36.55], [2.38, 7.89, 36.4], [2.39, 13.54, 36.39], [4.74, 6.54, 36.23], [-1.83, 9.52, 34.67], [4.51, 10.94, 34.22], [0.25, 10.69, 34.39], [2.28, 9.44, 34.3], [4.36, 6.55, 32.48], [6.56, 8.02, 32.59], [2.42, 7.99, 32.45], [4.57, 12.39, 31.94], [2.58, 9.27, 30.48], [0.07, 10.46, 30.27], [4.58, 10.61, 30.21], [-2.28, 9.25, 30.37], [2.6, 3.55, 51.09], [0.28, 4.61, 50.28], [4.37, 4.62, 50.18], [6.44, 3.5, 50.65], [0.07, 0.91, 48.86], [2.45, 2.3, 48.7], [2.38, 7.87, 48.67], [0.37, 6.51, 48.46], [6.91, 3.68, 46.76], [4.6, 5.09, 46.61], [0.2, 5.06, 46.58], [2.22, 3.72, 46.45], [0.03, 6.53, 44.72], [6.73, 2.25, 44.57], [-1.96, 7.9, 44.56], [0.39, 0.89, 44.4], [2.56, 3.72, 42.68], [0.21, 5.08, 42.52], [4.56, 5.07, 42.52], [6.56, 3.7, 42.36], [0.03, 0.88, 40.64], [-1.97, 7.89, 40.48], [6.74, 2.26, 40.47], [0.39, 6.54, 40.31], [6.91, 3.72, 38.59], [4.56, 5.08, 38.43], [0.21, 5.07, 38.43], [2.21, 3.7, 38.28], [0.03, 6.53, 36.55], [6.73, 2.25, 36.4], [-1.96, 7.9, 36.39], [0.39, 0.89, 36.23], [2.57, 3.63, 34.44], [0.21, 5.05, 34.36], [4.58, 5.01, 34.33], [6.58, 3.62, 34.16], [0.08, 0.68, 32.33], [2.42, 2.11, 32.22], [6.79, 2.19, 32.2], [0.31, 6.87, 32.31], [7.06, 3.92, 30.58], [4.19, 5.69, 29.97], [0.4, 4.87, 31.22], [2.15, 3.85, 30.25]], "relaxed_positions_A": [[0.0, 3.19, 6.51], [2.18, 4.41, 6.91], [0.0, 6.9, 7.02], [0.0, 0.82, 7.36], [2.18, 1.99, 8.18], [2.17, 4.85, 9.49], [-0.0, 6.1, 10.25], [-0.0, 0.07, 10.5], [2.17, 2.53, 10.71], [0.0, 3.76, 11.46], [0.0, 6.54, 12.88], [2.17, 7.78, 13.67], [2.17, 1.76, 13.86], [0.0, 4.2, 14.05], [2.17, 5.43, 14.83], [2.17, 8.22, 16.25], [2.17, 0.99, 17.04], [0.0, 3.43, 17.23], [2.17, 5.87, 17.42], [0.0, 7.11, 18.21], [2.17, 1.43, 19.63], [0.0, 2.67, 20.41], [2.17, 5.11, 20.6], [0.0, 7.55, 20.79], [0.0, 0.33, 21.58], [0.0, 3.11, 23.0], [2.18, 4.36, 23.75], [-0.0, 6.76, 24.0], [-0.01, 0.75, 24.14], [2.19, 1.94, 24.87], [2.07, 4.73, 26.34], [0.0, 6.0, 27.15], [0.02, 0.07, 27.43], [2.15, 2.35, 27.36], [0.01, 3.64, 28.4], [-2.17, 11.65, 6.51], [0.0, 12.87, 6.91], [-2.17, 15.36, 7.02], [-2.17, 9.28, 7.36], [0.0, 10.45, 8.18], [0.0, 13.31, 9.49], [-2.18, 14.56, 10.25], [-2.18, 8.53, 10.5], [-0.0, 10.99, 10.71], [-2.17, 12.22, 11.46], [-2.17, 15.0, 12.88], [0.0, 16.24, 13.67], [0.0, 10.22, 13.86], [-2.17, 12.66, 14.05], [0.0, 13.9, 14.83], [0.0, 16.68, 16.25], [0.0, 9.45, 17.04], [-2.17, 11.9, 17.23], [0.0, 14.34, 17.42], [-2.17, 15.58, 18.21], [0.0, 9.89, 19.63], [-2.17, 11.13, 20.41], [0.0, 13.57, 20.6], [-2.17, 16.01, 20.79], [-2.17, 8.79, 21.58], [-2.17, 11.57, 23.0], [0.02, 12.79, 23.74], [-2.17, 15.31, 23.92], [-2.17, 9.24, 24.23], [0.01, 10.49, 24.99], [-0.06, 13.35, 26.24], [-2.16, 14.63, 26.93], [-2.13, 8.37, 27.44], [0.01, 11.1, 27.6], [-2.0, 12.59, 28.44], [4.35, 3.19, 6.51], [6.53, 4.41, 6.91], [4.35, 6.9, 7.02], [4.35, 0.82, 7.36], [6.53, 1.99, 8.18], [6.52, 4.85, 9.49], [4.35, 6.1, 10.25], [4.35, 0.07, 10.5], [6.52, 2.53, 10.71], [4.35, 3.76, 11.46], [4.35, 6.54, 12.88], [6.52, 7.78, 13.67], [6.52, 1.76, 13.86], [4.35, 4.2, 14.05], [6.52, 5.43, 14.83], [6.52, 8.22, 16.25], [6.52, 0.99, 17.04], [4.35, 3.43, 17.23], [6.52, 5.87, 17.42], [4.35, 7.11, 18.21], [6.52, 1.43, 19.63], [4.35, 2.67, 20.41], [6.52, 5.11, 20.6], [4.35, 7.55, 20.79], [4.35, 0.33, 21.58], [4.35, 3.11, 23.0], [6.52, 4.36, 23.76], [4.35, 6.75, 24.04], [4.36, 0.74, 24.13], [6.5, 1.96, 24.92], [6.62, 4.73, 26.37], [4.36, 5.95, 27.31], [-0.03, 16.9, 27.69], [6.53, 2.37, 27.43], [4.33, 3.45, 27.91], [2.18, 11.65, 6.51], [4.35, 12.87, 6.91], [2.18, 15.36, 7.02], [2.18, 9.28, 7.36], [4.35, 10.45, 8.18], [4.35, 13.31, 9.49], [2.17, 14.56, 10.25], [2.17, 8.53, 10.5], [4.35, 10.99, 10.71], [2.17, 12.22, 11.46], [2.17, 15.0, 12.88], [4.35, 16.24, 13.67], [4.35, 10.22, 13.86], [2.17, 12.66, 14.05], [4.35, 13.9, 14.83], [4.35, 16.68, 16.25], [4.35, 9.45, 17.04], [2.17, 11.9, 17.23], [4.35, 14.34, 17.42], [2.17, 15.58, 18.21], [4.35, 9.89, 19.63], [2.17, 11.13, 20.41], [4.35, 13.57, 20.6], [2.17, 16.01, 20.79], [2.17, 8.79, 21.58], [2.17, 11.57, 23.0], [4.34, 12.76, 23.83], [2.17, 15.32, 23.91], [2.18, 9.23, 24.25], [4.36, 10.43, 24.9], [4.46, 13.37, 26.34], [2.21, 14.6, 26.95], [2.11, 8.35, 27.51], [4.43, 11.18, 27.97], [2.14, 12.28, 28.24], [2.61, 14.84, 51.11], [0.29, 15.9, 50.3], [4.37, 15.91, 50.2], [-2.26, 14.79, 50.67], [0.08, 12.2, 48.88], [2.45, 13.59, 48.72], [6.73, 2.23, 48.69], [4.73, 0.88, 48.48], [-1.78, 14.97, 46.78], [-4.1, 16.38, 46.63], [0.2, 16.35, 46.61], [2.22, 15.01, 46.47], [4.38, 0.89, 44.74], [-1.96, 13.54, 44.59], [2.39, 2.26, 44.58], [0.4, 12.18, 44.42], [2.57, 15.01, 42.7], [0.21, 16.37, 42.54], [-4.13, 16.36, 42.54], [-2.14, 14.99, 42.38], [0.03, 12.18, 40.66], [2.39, 2.26, 40.5], [-1.96, 13.55, 40.5], [4.75, 0.9, 40.34], [-1.78, 15.01, 38.62], [-4.14, 16.37, 38.45], [0.22, 16.36, 38.46], [2.21, 14.99, 38.3], [4.38, 0.89, 36.57], [-1.96, 13.54, 36.42], [2.39, 2.26, 36.41], [0.4, 12.18, 36.25], [2.57, 15.08, 34.61], [0.2, 16.51, 34.25], [-4.1, 16.35, 34.38], [-2.09, 15.0, 34.22], [0.0, 12.03, 32.47], [2.13, 13.66, 32.44], [-1.96, 13.44, 32.4], [4.8, 0.83, 31.83], [-1.51, 14.56, 30.39], [4.57, 15.41, 30.82], [0.71, 15.45, 31.0], [2.32, 14.69, 29.37], [-1.74, 9.2, 51.11], [4.64, 10.26, 50.3], [0.02, 10.27, 50.2], [2.09, 9.15, 50.67], [4.43, 6.56, 48.88], [-1.9, 7.95, 48.72], [-1.97, 13.51, 48.69], [4.73, 12.16, 48.48], [2.57, 9.33, 46.78], [0.25, 10.74, 46.63], [4.55, 10.71, 46.61], [-2.13, 9.37, 46.47], [4.38, 12.18, 44.74], [2.39, 7.9, 44.59], [2.39, 13.55, 44.58], [4.75, 6.54, 44.42], [-1.78, 9.36, 42.7], [4.56, 10.73, 42.54], [0.22, 10.72, 42.54], [2.21, 9.35, 42.38], [4.38, 6.53, 40.66], [2.39, 13.54, 40.5], [2.39, 7.91, 40.5], [4.75, 12.18, 40.34], [2.57, 9.36, 38.62], [0.21, 10.73, 38.45], [4.57, 10.72, 38.46], [-2.14, 9.35, 38.3], [4.38, 12.18, 36.57], [2.39, 7.9, 36.42], [2.39, 13.55, 36.41], [4.75, 6.54, 36.25], [-1.81, 9.51, 34.68], [4.52, 10.92, 34.24], [0.25, 10.71, 34.41], [2.28, 9.45, 34.33], [4.34, 6.54, 32.5], [6.54, 8.0, 32.62], [2.42, 8.0, 32.48], [4.6, 12.37, 31.96], [2.58, 9.28, 30.51], [0.05, 10.44, 30.28], [4.58, 10.6, 30.22], [-2.3, 9.21, 30.39], [2.61, 3.55, 51.11], [0.29, 4.62, 50.3], [4.37, 4.63, 50.2], [6.44, 3.5, 50.67], [0.08, 0.92, 48.88], [2.45, 2.31, 48.72], [2.38, 7.87, 48.69], [0.38, 6.52, 48.48], [6.92, 3.69, 46.78], [4.6, 5.09, 46.63], [0.2, 5.06, 46.61], [2.22, 3.73, 46.47], [0.03, 6.53, 44.74], [6.74, 2.26, 44.59], [-1.96, 7.91, 44.58], [0.4, 0.9, 44.42], [2.57, 3.72, 42.7], [0.21, 5.08, 42.54], [4.57, 5.08, 42.54], [6.56, 3.71, 42.38], [0.03, 0.89, 40.66], [-1.96, 7.9, 40.5], [6.74, 2.26, 40.5], [0.4, 6.54, 40.34], [6.92, 3.72, 38.62], [4.56, 5.08, 38.45], [0.22, 5.08, 38.46], [2.21, 3.71, 38.3], [0.03, 6.53, 36.57], [6.74, 2.26, 36.42], [-1.96, 7.91, 36.41], [0.4, 0.9, 36.25], [2.57, 3.63, 34.47], [0.2, 5.05, 34.36], [4.56, 5.02, 34.35], [6.56, 3.63, 34.19], [0.05, 0.71, 32.37], [2.4, 2.11, 32.24], [6.78, 2.21, 32.22], [0.31, 6.89, 32.31], [7.06, 3.94, 30.6], [4.18, 5.67, 29.98], [0.4, 4.87, 31.27], [2.12, 3.84, 30.25]], "largest_force_eV_per_A": 0.038}, "notes_on_the_results": {"warnings": ["The joined cell has rearranged, moving an atom of Si in CdSiAs₂ by 1.3 Å, and another search could end elsewhere."]}, "run_times": ["structure search with the learned potential PET-MAD and D3 (272 atoms): 582 s on 16 vCPUs (AMD EPYC).", "r²SCAN+rVV10 potentials and edges of a bulk crystal in our DFT code, 2 runs (5 to 8 atoms): 4 to 9 s each on 16 vCPUs (AMD EPYC, Intel Xeon).", "HSE06 band edges of a bulk crystal in our DFT code, 2 runs (5 to 8 atoms): 8 to 12 s each on 16 vCPUs (AMD EPYC).", "r²SCAN+rVV10 relaxation of a slab in our DFT code, 3 runs (132 to 272 atoms): 98 to 1,015 s each on 16 vCPUs (AMD EPYC, Intel Xeon).", "r²SCAN+rVV10 single point of a slab in our DFT code (272 atoms): 498 s on 60 vCPUs (AMD EPYC).", "r²SCAN+rVV10 single point of a slab in our DFT code, 2 runs (132 to 140 atoms): 163 to 294 s each on 16 vCPUs (AMD EPYC, Intel Xeon)."]}